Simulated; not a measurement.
{"series": "The cleavage of LiNbO3-type crystals on (0 1 -1 2), with H between sites, 1 in 1 cell", "what_changes": "the crystal", "about": "These values are gathered from the members' own records, and the series may have further members that aren't given here. A pair of members is compared in the methods that have both. The methods disagree on it if two put it in opposite orders, each by more than any stated margin, and it's otherwise too close to tell if one is within that margin. Signs are counted likewise. A percentage is null where the mean size is within the margin. Agreement between methods doesn't show that they're right.", "quantities": [{"quantity": "the change in the relaxed work of separation, in eV for each guest", "methods_and_checks": ["The work of separation is the energy to part the crystal at a cut, per unit area, and so is the sum of the two new faces' energies. The rigid one moves the two sides apart with no atom relaxed, and the traction is its slope with the opening. The relaxed work's change for each guest is the guest's energy on the new face less that in the crystal, which is the segregation energy in Rice and Wang's theory of embrittlement. A negative one weakens the crystal. The number of guests is fixed, as in a fast fracture, and every cell is neutral. r²SCAN relaxed a member in VASP 6.6.1 (a patched build), and any other functional is a single point on its structures, strained to its own lattice but for HSE06 and r²SCAN+rVV10. Values of this sort haven't been checked against measurements."], "members": [{"member": "LiNbO3", "note": "From either of two starts, a single point for PBEsol's value kept under half the moments of the state that it repeats, so it may be another magnetic state's. The clean slab's relaxation reaches its held middle, whose bonds changed by up to 2.8% and whose forces reach 1.6 eV/Å. So a thicker slab may give a lower work. The cut's two faces differ, and charge or a field can pass between them through so thin a slab. The work may then depend on its thickness.", "r2SCAN": -0.48, "PBEsol": -0.36, "r2SCAN+rVV10": -0.48, "HSE06": -0.59}, {"member": "LiTaO3", "note": "From either of two starts, a single point for r²SCAN's value kept under half the moments of the state that it repeats, so it may be another magnetic state's. From either of two starts, a single point for PBEsol's value kept under half the moments of the state that it repeats, so it may be another magnetic state's. From either of two starts, a single point for r²SCAN+rVV10's value kept under half the moments of the state that it repeats, so it may be another magnetic state's. The clean slab's relaxation reaches its held middle, whose bonds changed by up to 5.3% and whose forces reach 3.3 eV/Å. So a thicker slab may give a lower work. The cut's two faces differ, and charge or a field can pass between them through so thin a slab. The work may then depend on its thickness.", "r2SCAN": -0.51, "PBEsol": -0.41, "r2SCAN+rVV10": -0.54, "HSE06": -0.54}], "agreement": {"margin": 0.03, "all methods": {"on_each_member's_sign": {"agree": 2, "disagree": 0}, "on_each_pair's_order": {"agree": 0, "disagree": 1}}, "PBEsol against r2SCAN": {"on_each_member's_sign": {"agree": 2, "disagree": 0}, "on_each_pair's_order": {"agree": 0, "disagree": 0, "too_close_to_tell": 1}, "mean_difference": 0.11, "mean_absolute_difference_as_percent_of_the_mean_size": 22.2, "mean_absolute_difference_in_changes_between_members_as_percent_of_their_mean_size": 66.7}, "r2SCAN+rVV10 against r2SCAN": {"on_each_member's_sign": {"agree": 2, "disagree": 0}, "on_each_pair's_order": {"agree": 0, "disagree": 0, "too_close_to_tell": 1}, "mean_difference": -0.015, "mean_absolute_difference_as_percent_of_the_mean_size": 3.0, "mean_absolute_difference_in_changes_between_members_as_percent_of_their_mean_size": 100.0}, "HSE06 against r2SCAN": {"on_each_member's_sign": {"agree": 2, "disagree": 0}, "on_each_pair's_order": {"agree": 0, "disagree": 0, "too_close_to_tell": 1}, "mean_difference": -0.07, "mean_absolute_difference_as_percent_of_the_mean_size": 14.1, "mean_absolute_difference_in_changes_between_members_as_percent_of_their_mean_size": 266.7}}}, {"quantity": "the change in the peak of the rigid traction, in per cent", "methods_and_checks": ["The work of separation is the energy to part the crystal at a cut, per unit area, and so is the sum of the two new faces' energies. The rigid one moves the two sides apart with no atom relaxed, and the traction is its slope with the opening. The relaxed work's change for each guest is the guest's energy on the new face less that in the crystal, which is the segregation energy in Rice and Wang's theory of embrittlement. A negative one weakens the crystal. The number of guests is fixed, as in a fast fracture, and every cell is neutral. r²SCAN relaxed a member in VASP 6.6.1 (a patched build), and any other functional is a single point on its structures, strained to its own lattice but for HSE06 and r²SCAN+rVV10. Values of this sort haven't been checked against measurements."], "members": [{"member": "LiNbO3", "note": "From either of two starts, a single point for PBEsol's value kept under half the moments of the state that it repeats, so it may be another magnetic state's. The clean slab's relaxation reaches its held middle, whose bonds changed by up to 2.8% and whose forces reach 1.6 eV/Å. So a thicker slab may give a lower work. The cut's two faces differ, and charge or a field can pass between them through so thin a slab. The work may then depend on its thickness.", "r2SCAN": -11.2, "PBEsol": -11.2, "r2SCAN+rVV10": -10.6}, {"member": "LiTaO3", "note": "From either of two starts, a single point for r²SCAN's value kept under half the moments of the state that it repeats, so it may be another magnetic state's. From either of two starts, a single point for PBEsol's value kept under half the moments of the state that it repeats, so it may be another magnetic state's. From either of two starts, a single point for r²SCAN+rVV10's value kept under half the moments of the state that it repeats, so it may be another magnetic state's. The clean slab's relaxation reaches its held middle, whose bonds changed by up to 5.3% and whose forces reach 3.3 eV/Å. So a thicker slab may give a lower work. The cut's two faces differ, and charge or a field can pass between them through so thin a slab. The work may then depend on its thickness.", "r2SCAN": -19.8, "PBEsol": -18.0, "r2SCAN+rVV10": -18.7}], "agreement": {"margin": 1.0, "all methods": {"on_each_member's_sign": {"agree": 2, "disagree": 0}, "on_each_pair's_order": {"agree": 1, "disagree": 0}}, "PBEsol against r2SCAN": {"on_each_member's_sign": {"agree": 2, "disagree": 0}, "on_each_pair's_order": {"agree": 1, "disagree": 0}, "mean_difference": 0.9, "mean_absolute_difference_as_percent_of_the_mean_size": 5.8, "mean_absolute_difference_in_changes_between_members_as_percent_of_their_mean_size": 20.9}, "r2SCAN+rVV10 against r2SCAN": {"on_each_member's_sign": {"agree": 2, "disagree": 0}, "on_each_pair's_order": {"agree": 1, "disagree": 0}, "mean_difference": 0.85, "mean_absolute_difference_as_percent_of_the_mean_size": 5.5, "mean_absolute_difference_in_changes_between_members_as_percent_of_their_mean_size": 5.8}}}]}